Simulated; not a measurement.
{"material": "amorphous Si₈₆Sc₁₄ oxide", "family": "silicate, aluminate and oxynitride glasses", "design": {"Al": 0, "Mg": 0, "Sr": 0, "La": 0, "Y": 0, "Sc": 14, "Ta": 0, "Ti": 0, "nitrogen": 0}, "nominal_atomic_percent": {"Si": 29.35, "Sc": 4.78, "O": 65.87}, "method": "One small cell of this glass, which a learned potential quenched from the melt. r²SCAN in the DFT code relaxed the atoms without spin, in a cell whose volume the potential had set, and HSE06 was run on the result. A gap lies between a cell's highest filled and lowest empty levels at Γ, so tail and defect states count. The formation energy is from the elements' crystals and O₂ and N₂ molecules, with no correction. The quench is many orders of magnitude faster than any real melt's, and the glass has no hydrogen or pores, so a deposited film may be denser or lighter. This composition may crystallise or unmix when it is really melted.", "check_against_measurements": "None of these values has been checked against measurements.", "atoms_in_the_cell": {"O": 54, "Sc": 4, "Si": 24}, "shows_crystalline_order": false, "formation_energy_ev_per_atom": -3.021, "r2scan_gap_ev": 4.813, "hse06_gap_ev": 6.216, "relaxation": {"converged": true, "steps": 8, "energy_change_ev": -0.138, "largest_force_left_ev_per_angstrom": 0.02}, "structure_from_the_learned_potential": {"cubic_cell_side_angstrom": 10.702, "positions_angstrom": {"O": [[2.306, 10.085, 4.012], [7.734, 10.469, 2.935], [5.708, 8.754, 2.483], [8.385, 1.206, 9.093], [5.437, 8.162, 7.513], [3.519, 4.584, 4.656], [5.325, 0.333, 1.598], [1.156, 9.077, 8.806], [7.104, 10.096, 7.833], [3.74, 6.739, 6.225], [8.279, 5.696, 8.107], [2.59, 8.187, 2.293], [7.396, 7.923, 9.276], [2.787, 10.459, 1.383], [5.963, 5.062, 0.099], [4.638, 2.371, 3.332], [1.637, 6.399, 8.643], [5.804, 2.264, 5.725], [1.895, 2.255, 2.63], [9.785, 10.28, 7.589], [1.528, 10.328, 6.52], [5.303, 9.401, 9.813], [3.658, 4.818, 9.382], [5.499, 6.083, 2.91], [3.686, 6.468, 0.696], [5.435, 0.08, 4.253], [1.229, 7.41, 0.248], [9.506, 8.782, 4.655], [1.692, 5.714, 2.355], [8.208, 1.291, 6.342], [8.37, 6.015, 0.056], [6.202, 5.824, 6.489], [9.86, 2.097, 2.86], [8.141, 1.678, 1.097], [7.889, 4.092, 1.899], [0.677, 1.351, 4.744], [0.434, 4.023, 3.991], [7.917, 3.894, 6.155], [2.47, 4.59, 7.017], [1.195, 3.776, 9.108], [8.012, 3.548, 10.043], [5.723, 7.868, 4.908], [10.14, 6.445, 3.477], [1.497, 6.158, 5.038], [3.348, 1.274, 5.445], [7.624, 2.446, 3.913], [0.975, 1.097, 8.571], [9.955, 7.399, 9.211], [2.429, 1.98, 10.555], [8.647, 6.411, 5.63], [10.367, 2.243, 10.506], [7.757, 7.345, 3.31], [3.973, 3.897, 1.219], [0.305, 9.826, 2.334]], "Sc": [[3.435, 1.777, 1.514], [4.455, 9.377, 0.835], [4.558, 4.376, 3.104], [9.583, 10.389, 3.557]], "Si": [[7.781, 5.451, 6.594], [6.166, 7.433, 3.411], [4.779, 1.509, 4.698], [1.983, 0.425, 5.21], [4.338, 5.042, 0.128], [0.682, 10.363, 7.906], [6.147, 10.373, 2.843], [7.41, 2.483, 5.548], [2.232, 4.883, 8.571], [8.495, 6.762, 9.316], [5.28, 7.154, 6.291], [7.526, 4.684, 0.386], [8.337, 2.598, 2.449], [8.764, 2.14, 10.336], [2.245, 6.887, 1.38], [0.764, 5.59, 3.719], [1.884, 9.681, 2.493], [0.828, 7.586, 9.377], [6.299, 8.931, 8.64], [2.817, 5.508, 5.743], [1.111, 2.251, 9.718], [8.376, 0.375, 7.705], [9.032, 7.294, 4.315], [0.622, 2.497, 3.524]]}}, "structure_relaxed_by_dft": {"cubic_cell_side_angstrom": 10.702, "positions_angstrom": {"O": [[2.314, 10.03, 4.029], [7.815, 10.483, 3.067], [5.78, 8.788, 2.534], [8.414, 1.201, 9.093], [5.439, 8.144, 7.559], [3.581, 4.644, 4.594], [5.484, 0.34, 1.608], [1.098, 9.045, 8.774], [7.069, 10.115, 7.855], [3.747, 6.811, 6.179], [8.2, 5.654, 8.126], [2.641, 8.218, 2.217], [7.431, 7.938, 9.27], [2.895, 10.518, 1.438], [5.916, 5.09, 0.062], [4.57, 2.328, 3.322], [1.663, 6.378, 8.638], [5.739, 2.301, 5.713], [1.821, 2.196, 2.584], [9.74, 10.271, 7.532], [1.493, 10.326, 6.524], [5.316, 9.381, 9.848], [3.606, 4.725, 9.415], [5.517, 6.134, 2.941], [3.637, 6.452, 0.654], [5.464, 0.101, 4.279], [1.198, 7.432, 0.233], [9.64, 8.712, 4.645], [1.658, 5.75, 2.327], [8.143, 1.308, 6.352], [8.343, 5.985, 0.058], [6.173, 5.828, 6.457], [9.819, 2.191, 2.885], [8.142, 1.682, 1.105], [7.761, 4.081, 1.899], [0.634, 1.262, 4.683], [0.548, 3.992, 4.046], [7.871, 3.9, 6.123], [2.557, 4.614, 6.973], [1.155, 3.744, 8.964], [7.937, 3.524, 10.047], [5.806, 7.921, 4.95], [10.123, 6.33, 3.506], [1.535, 6.181, 5.014], [3.306, 1.265, 5.438], [7.544, 2.476, 3.903], [0.905, 1.051, 8.618], [9.954, 7.301, 9.172], [2.384, 2.057, 10.532], [8.647, 6.42, 5.676], [10.339, 2.331, 10.503], [7.805, 7.352, 3.34], [4.008, 3.921, 1.291], [0.365, 9.869, 2.296]], "Sc": [[3.374, 1.868, 1.49], [4.553, 9.426, 0.904], [4.749, 4.344, 3.155], [9.694, 10.337, 3.619]], "Si": [[7.741, 5.45, 6.593], [6.21, 7.462, 3.451], [4.737, 1.497, 4.694], [1.971, 0.383, 5.198], [4.292, 5.023, 0.141], [0.628, 10.343, 7.897], [6.234, 10.394, 2.901], [7.345, 2.486, 5.548], [2.236, 4.858, 8.526], [8.474, 6.723, 9.314], [5.296, 7.188, 6.294], [7.461, 4.675, 0.372], [8.295, 2.605, 2.451], [8.74, 2.148, 10.343], [2.23, 6.906, 1.354], [0.804, 5.56, 3.719], [1.94, 9.706, 2.477], [0.816, 7.551, 9.356], [6.303, 8.93, 8.666], [2.872, 5.548, 5.695], [1.064, 2.274, 9.687], [8.343, 0.379, 7.704], [9.074, 7.243, 4.338], [0.598, 2.475, 3.518]]}}, "run_times": ["a learned potential's quench at 7 K/ps in LAMMPS, 4 melts to a run, 4 runs (399 to 401 atoms): 3,362 to 3,665 s each on 4 vCPUs (AMD EPYC).", "a learned potential's quench of 6 small cells in LAMMPS (79 atoms): 285 s on 4 vCPUs (AMD EPYC).", "r²SCAN relaxation, 6 runs (79 to 82 atoms): 41 to 97 s each on 16 vCPUs (AMD EPYC, Intel Xeon).", "r²SCAN single point, 6 runs (79 to 82 atoms): 6 to 11 s each on 16 vCPUs (AMD EPYC).", "HSE06 single point, 6 runs (79 to 82 atoms): 19 to 23 s each on 16 vCPUs (AMD EPYC, Intel Xeon)."]}